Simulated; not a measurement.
{"material": "amorphous Ta₄₂Si₃₁Al₂₇ oxide", "family": "silicate, aluminate and oxynitride glasses", "design": {"Al": 27, "Mg": 0, "Sr": 0, "La": 0, "Y": 0, "Sc": 0, "Ta": 42, "Ti": 0, "nitrogen": 0}, "nominal_atomic_percent": {"Ta": 13.66, "Si": 10.08, "Al": 8.78, "O": 67.48}, "method": "One small cell of this glass, which a learned potential quenched from the melt. r²SCAN in the DFT code relaxed the atoms without spin, in a cell whose volume the potential had set, and HSE06 was run on the result. A gap lies between a cell's highest filled and lowest empty levels at Γ, so tail and defect states count. The formation energy is from the elements' crystals and O₂ and N₂ molecules, with no correction. The quench is many orders of magnitude faster than any real melt's, and the glass has no hydrogen or pores, so a deposited film may be denser or lighter. This composition may crystallise or unmix when it is really melted.", "check_against_measurements": "None of these values has been checked against measurements.", "atoms_in_the_cell": {"Al": 7, "O": 54, "Si": 8, "Ta": 11}, "shows_crystalline_order": false, "formation_energy_ev_per_atom": -2.981, "r2scan_gap_ev": 3.954, "hse06_gap_ev": 5.087, "relaxation": {"converged": true, "steps": 9, "energy_change_ev": -0.292, "largest_force_left_ev_per_angstrom": 0.035}, "structure_from_the_learned_potential": {"cubic_cell_side_angstrom": 10.698, "positions_angstrom": {"Al": [[2.038, 7.995, 9.888], [2.619, 9.65, 1.723], [6.258, 6.704, 4.983], [4.582, 5.692, 10.218], [3.336, 7.329, 7.758], [5.499, 6.392, 2.057], [3.879, 3.454, 1.093]], "O": [[8.397, 6.356, 9.769], [6.302, 7.024, 6.709], [8.31, 8.742, 0.82], [2.559, 1.537, 9.482], [7.508, 7.953, 4.525], [5.998, 5.427, 9.199], [7.353, 6.561, 1.904], [4.858, 2.228, 1.877], [8.601, 3.71, 9.546], [10.45, 3.784, 0.734], [2.253, 3.819, 7.952], [10.386, 7.767, 2.317], [4.475, 8.607, 7.58], [3.955, 3.715, 9.965], [4.628, 5.06, 1.248], [2.242, 3.285, 1.579], [3.301, 1.041, 5.205], [3.373, 6.794, 9.502], [8.703, 1.732, 0.512], [8.889, 5.702, 7.198], [1.022, 4.708, 5.828], [4.206, 2.174, 7.57], [6.263, 10.682, 4.006], [5.446, 7.217, 0.431], [1.128, 5.592, 2.101], [9.513, 9.418, 5.952], [4.322, 10.005, 1.776], [0.777, 7.17, 10.69], [0.18, 3.523, 3.284], [3.39, 3.645, 5.564], [2.041, 10.692, 3.013], [1.782, 8.16, 8.105], [5.174, 6.855, 3.648], [7.17, 3.578, 7.221], [0.209, 7.172, 6.19], [3.187, 6.004, 6.699], [6.748, 9.648, 6.565], [6.748, 5.011, 4.894], [2.291, 7.967, 1.951], [8.459, 1.107, 5.346], [9.324, 6.2, 4.079], [2.204, 9.679, 10.584], [8.622, 9.597, 3.176], [7.996, 2.834, 3.566], [10.64, 2.006, 9.514], [5.624, 2.285, 5.313], [0.441, 10.316, 8.108], [1.706, 9.679, 5.435], [10.432, 10.441, 0.268], [9.83, 0.978, 2.731], [9.309, 3.633, 5.56], [6.95, 0.181, 1.27], [6.787, 8.515, 8.93], [0.673, 1.316, 4.943]], "Si": [[1.948, 0.368, 4.565], [2.475, 4.592, 6.512], [4.124, 2.245, 5.926], [9.599, 2.827, 10.459], [3.259, 2.817, 8.753], [0.865, 4.024, 1.895], [6.06, 8.447, 7.441], [0.986, 7.099, 1.586]], "Ta": [[0.982, 0.425, 9.668], [8.921, 0.023, 1.388], [0.521, 8.962, 6.663], [9.839, 2.208, 4.161], [5.533, 0.54, 2.362], [7.677, 4.912, 8.48], [7.25, 3.301, 5.268], [10.017, 5.526, 5.692], [8.609, 7.613, 2.914], [7.252, 7.574, 10.498], [7.846, 10.023, 5.073]]}}, "structure_relaxed_by_dft": {"cubic_cell_side_angstrom": 10.698, "positions_angstrom": {"Al": [[2.028, 7.957, 9.911], [2.659, 9.592, 1.741], [6.226, 6.751, 4.935], [4.616, 5.658, 10.192], [3.317, 7.319, 7.777], [5.516, 6.404, 2.037], [3.893, 3.429, 1.098]], "O": [[8.303, 6.333, 9.811], [6.223, 7.043, 6.661], [8.419, 8.785, 0.841], [2.574, 1.492, 9.413], [7.514, 7.974, 4.517], [5.947, 5.308, 9.089], [7.379, 6.683, 1.917], [4.829, 2.196, 1.918], [8.62, 3.687, 9.511], [10.401, 3.842, 0.758], [2.292, 3.839, 7.992], [10.459, 7.786, 2.374], [4.442, 8.62, 7.621], [3.985, 3.64, 9.971], [4.643, 5.046, 1.234], [2.221, 3.265, 1.492], [3.314, 1.022, 5.158], [3.371, 6.764, 9.514], [8.69, 1.743, 0.513], [8.838, 5.759, 7.199], [0.956, 4.702, 5.914], [4.208, 2.174, 7.525], [6.281, 10.677, 4.02], [5.513, 7.151, 0.369], [1.165, 5.577, 2.144], [9.526, 9.441, 6.013], [4.368, 9.954, 1.793], [0.765, 7.142, 0.025], [0.216, 3.477, 3.269], [3.287, 3.63, 5.554], [2.051, 10.634, 3.018], [1.763, 8.163, 8.137], [5.137, 6.887, 3.61], [7.197, 3.598, 7.145], [0.229, 7.197, 6.176], [3.16, 6.013, 6.692], [6.721, 9.662, 6.581], [6.743, 5.058, 4.792], [2.372, 7.903, 1.924], [8.491, 1.076, 5.329], [9.34, 6.209, 4.089], [2.185, 9.669, 10.617], [8.655, 9.627, 3.211], [7.986, 2.775, 3.557], [10.688, 2.005, 9.606], [5.556, 2.371, 5.233], [0.431, 10.335, 8.149], [1.708, 9.666, 5.468], [10.451, 10.467, 0.327], [9.853, 1.018, 2.731], [9.262, 3.689, 5.493], [6.952, 0.172, 1.295], [6.781, 8.486, 8.91], [0.678, 1.298, 4.941]], "Si": [[1.946, 0.348, 4.563], [2.441, 4.598, 6.542], [4.083, 2.262, 5.89], [9.606, 2.845, 10.478], [3.286, 2.791, 8.738], [0.868, 4.021, 1.883], [6.021, 8.449, 7.435], [1.017, 7.085, 1.613]], "Ta": [[1.01, 0.41, 9.698], [8.932, 0.066, 1.411], [0.5, 8.978, 6.684], [9.851, 2.228, 4.19], [5.534, 0.524, 2.381], [7.647, 4.863, 8.447], [7.194, 3.352, 5.179], [9.992, 5.565, 5.731], [8.663, 7.654, 2.943], [7.302, 7.651, 10.515], [7.819, 10.041, 5.092]]}}, "run_times": ["a learned potential's quench at 7 K/ps in LAMMPS, 4 melts to a run, 4 runs (399 to 403 atoms): 3,178 to 4,094 s each on 4 vCPUs (AMD EPYC).", "a learned potential's quench of 6 small cells in LAMMPS (80 atoms): 231 s on 4 vCPUs (AMD EPYC).", "r²SCAN relaxation, 6 runs (80 atoms): 35 to 145 s each on 16 vCPUs (AMD EPYC).", "r²SCAN single point, 6 runs (80 atoms): 7 to 10 s each on 16 vCPUs (AMD EPYC, Intel Xeon).", "HSE06 single point, 6 runs (80 atoms): 14 to 30 s each on 16 vCPUs (AMD EPYC, Intel Xeon)."]}